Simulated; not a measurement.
{"material": "P2₁/m TiS₃(001) on Fm-3m SrCl₂(110)", "family": "junctions of semiconductors and insulators", "design": {"substrate": "SrCl2", "film": "TiS3", "fit": 1}, "method": "One abrupt interface between two stoichiometric slabs in vacuum, at 0 K, with the film strained to the substrate. Indices are on the axes of each space group's standard setting. Each crystal was relaxed beforehand in r²SCAN+rVV10 in VASP. The learned potential PET-MAD ranked its faces and endings, and with D3 chose the arrangement, and but for magnetic metals and some other magnets set the film's thinning and inner displacements and each slab's far face, which DFT holds as they are. r²SCAN+rVV10 in our DFT code (PAW, 480 eV, dipole correction) relaxed up to 6 Å on each side of the interface, and the same atoms of each slab alone, for up to three pairs of endings. The values are those of the pair with the highest work of separation less the cost of its two cuts, which is the potential's less what the bare slabs gain in DFT. Band edges are those of the unstrained bulk crystals in HSE06, plus any spin–orbit shift from r²SCAN in VASP, lined up by the atoms' potentials in each slab's middle, and followed to the interface along any field there.", "check_against_measurements": {"summary": "The valence offsets were compared with published measurements on 103 pairs, whatever face was measured, and the conduction offsets on 40, many of them derived from measured gaps. They were 0.91 and 0.93 eV off (root mean square). Half of the valence offsets were within 0.38 eV, but 19 missed by over 1 eV, and the worst by 3.9 eV. Sorted afterwards, those with a face that is said to be made neutral by a partly filled plane, or with a warning of a field, did no better than predicting no change, and those with a gap of over 6 eV were about 1.2 eV off. The work and the dipole are unchecked. About a fifth of the library was added after this comparison: most of its magnets, ordered alloys and semimetals, every crystal of over 24 atoms, and those with Pr, Nd or a noble gas.", "properties": {"valence offset": {"bar": "missed, with a mean error in a change of 0.92 eV, against a bar of 0.35 and 1.76 for predicting no change", "least_change_taken_as_resolved": "0.95 eV"}, "conduction offset": {"bar": "missed, with a mean error in a change of 0.70 eV, against a bar of 0.35 and 1.42 for predicting no change", "least_change_taken_as_resolved": "0.95 eV"}}}, "known_limit": "Our DFT code often warns that a k-mesh, which is shifted off Γ, lacks the crystal's symmetry. For 107 bulk crystals with that warning, the HSE06 gaps were within 0.1 eV of VASP's. Its effect on the slabs is untested.", "warnings": ["Nothing tests how far the two crystals would react in time, or whether this interface could be grown. Other faces, endings or oxygen contents can give very different values."], "substrate": {"formula": "SrCl2", "space_group": "Fm-3m", "lattice_lengths_A": [6.962, 6.962, 6.962], "face": "(110)", "cells_in_the_ending": 1, "outer_planes_before_relaxing": "SrCl₂, SrCl₂ at 2.5 Å", "on_the_relaxed_bare_face": "each element's outermost atom lies at a depth of 0.0 Å for Cl and 0.3 Å for Sr", "hse06_gap_eV": 6.65, "r2scan_rvv10_gap_without_spin_orbit_coupling_eV": 5.85, "spin_orbit_coupling_included": true, "bare_ionisation_energy_eV": 7.23, "bare_electron_affinity_eV": 0.58}, "film": {"formula": "TiS3", "space_group": "P2_1/m", "lattice_lengths_A": [4.988, 3.403, 8.81], "face": "(001)", "cells_in_the_ending": 1, "outer_planes_before_relaxing": "S₂, Ti at 1.5 Å, S at 2.4 Å", "on_the_relaxed_bare_face": "each element's outermost atom lies at a depth of 0.0 Å for S and 1.5 Å for Ti", "note": "The lattice lengths are the unstrained crystal's, and the bare levels the strained film's.", "hse06_gap_eV": 1.09, "r2scan_rvv10_gap_without_spin_orbit_coupling_eV": 0.49, "spin_orbit_coupling_included": false, "bare_ionisation_energy_eV": 5.9, "bare_electron_affinity_eV": 4.82}, "fit": "2 cells of TiS₃(001) on 1 of SrCl₂(110), with [100] along [1-10], in 34.3 Å² and 72 atoms; the film is strained by +2.3% and −1.3% in the plane and −0.3% along its normal", "values": {"valence_offset_eV": 1.24, "conduction_offset_eV": -4.32, "work_of_separation_J_per_m2": 0.32, "shortest_distance_across_A": 3.21, "interface_dipole_eV": -0.08, "alignment": "straddling (type I), with the lower conduction edge in TiS₃ and the higher valence edge in TiS₃"}, "standard_errors": {}, "definitions": {"valence_offset_eV": "The film's valence edge less the substrate's.", "conduction_offset_eV": "The film's conduction edge less the substrate's.", "work_of_separation_J_per_m2": "The energy to part the interface into two relaxed slabs, with the film still strained.", "shortest_distance_across_A": "The shortest distance between an atom of the substrate and one of the film.", "interface_dipole_eV": "How far joining raises the film's levels against the substrate's, from where a common vacuum level puts them."}, "search": ["the learned potential PET-MAD, with D3's dispersion, relaxed 32 placings, and has a work of separation of 0.35 J/m² for this one", "SrCl₂ ends, before relaxing and in one cell of its face, in SrCl₂, SrCl₂ at 2.5 Å", "TiS₃ ends, before relaxing and in one cell of its face, in S₂, Ti at 1.5 Å, S at 2.4 Å"], "other_endings": [], "bonding": "shortest distance across 3.21 Å (S–Sr, the film's atom first); contacts within 1.17 times their covalent radii and 0.7 Å of both atoms' shortest: S–Sr 2.9 per nm² at 3.21 Å", "structure": {"cell_A": [[4.923, 0.0, 0.0], [0.0, 6.962, 0.0], [0.0, 0.0, 57.6]], "symbols": "Sr Cl Cl Sr Cl Cl Sr Cl Cl Sr Cl Cl Sr Cl Cl Sr Cl Cl Sr Cl Cl Sr Cl Cl S S Ti S S Ti S S S S Ti S S Ti S S S S Ti S S Ti S S S S Ti S S Ti S S S S Ti S S Ti S S S S Ti S S Ti S S", "substrate_atoms": 24, "positions_from_the_learned_potential_A": [[2.46, 3.48, 7.4], [4.92, 5.18, 7.09], [4.92, 1.79, 7.08], [0.0, 0.0, 9.51], [2.46, 1.72, 9.66], [2.46, 5.25, 9.66], [2.46, 3.48, 12.09], [0.0, 5.22, 12.09], [0.0, 1.74, 12.09], [0.0, 0.0, 14.55], [2.46, 1.74, 14.55], [2.46, 5.22, 14.55], [2.46, 3.48, 17.01], [0.0, 5.22, 17.01], [0.0, 1.74, 17.01], [0.0, 0.0, 19.47], [2.46, 1.74, 19.47], [2.46, 5.22, 19.47], [2.46, 3.5, 22.06], [0.0, 5.22, 21.9], [0.0, 1.78, 21.89], [0.02, 0.02, 24.21], [2.48, 1.73, 24.43], [2.48, 5.29, 24.43], [2.89, 5.28, 50.51], [4.91, 5.25, 50.52], [3.9, 0.04, 49.04], [1.44, 0.04, 48.11], [3.9, 5.26, 47.29], [1.44, 5.26, 46.37], [0.42, 0.06, 44.9], [2.45, 0.03, 44.88], [4.02, 5.29, 41.83], [1.12, 5.24, 41.82], [0.1, 0.04, 40.34], [2.56, 0.04, 39.42], [0.1, 5.27, 38.59], [2.56, 5.26, 37.67], [1.54, 0.06, 36.2], [3.57, 0.03, 36.17], [0.21, 5.29, 33.13], [2.24, 5.24, 33.11], [1.22, 0.04, 31.63], [3.7, 0.05, 30.72], [1.22, 5.26, 29.89], [3.68, 5.25, 28.98], [2.61, 0.05, 27.6], [4.64, 0.03, 27.4], [2.89, 1.79, 50.51], [4.91, 1.77, 50.52], [3.9, 3.52, 49.04], [1.44, 3.52, 48.11], [3.9, 1.78, 47.29], [1.44, 1.78, 46.37], [0.42, 3.54, 44.9], [2.45, 3.51, 44.88], [4.02, 1.81, 41.83], [1.12, 1.76, 41.82], [0.1, 3.52, 40.34], [2.56, 3.52, 39.42], [0.1, 1.78, 38.59], [2.56, 1.78, 37.67], [1.54, 3.54, 36.2], [3.57, 3.51, 36.17], [0.21, 1.81, 33.13], [2.24, 1.76, 33.11], [1.22, 3.52, 31.63], [3.69, 3.53, 30.73], [1.22, 1.79, 29.89], [3.68, 1.81, 28.98], [2.63, 3.53, 27.56], [4.66, 3.52, 27.43]], "relaxed_positions_A": [[2.46, 3.48, 7.4], [4.92, 5.18, 7.09], [4.92, 1.79, 7.08], [0.0, 0.0, 9.51], [2.46, 1.72, 9.66], [2.46, 5.25, 9.66], [2.46, 3.48, 12.09], [0.0, 5.22, 12.09], [0.0, 1.74, 12.09], [0.0, 0.0, 14.55], [2.46, 1.74, 14.55], [2.46, 5.22, 14.55], [2.46, 3.48, 17.01], [0.0, 5.22, 17.01], [0.0, 1.74, 17.01], [0.0, 0.0, 19.47], [2.46, 1.74, 19.47], [2.46, 5.22, 19.47], [2.47, 3.49, 22.03], [0.01, 5.21, 21.9], [0.01, 1.78, 21.89], [0.03, 0.02, 24.18], [2.48, 1.73, 24.46], [2.48, 5.28, 24.45], [2.87, 5.27, 50.51], [4.9, 5.25, 50.52], [3.89, 0.04, 49.04], [1.43, 0.04, 48.12], [3.89, 5.26, 47.29], [1.42, 5.26, 46.38], [0.4, 0.05, 44.91], [2.43, 0.02, 44.88], [4.0, 5.29, 41.83], [1.1, 5.24, 41.82], [0.09, 0.04, 40.34], [2.55, 0.04, 39.42], [0.08, 5.26, 38.59], [2.55, 5.26, 37.67], [1.52, 0.05, 36.2], [3.55, 0.02, 36.17], [0.2, 5.29, 33.13], [2.23, 5.24, 33.11], [1.21, 0.04, 31.64], [3.68, 0.04, 30.71], [1.2, 5.26, 29.88], [3.67, 5.24, 28.96], [2.6, 0.04, 27.58], [4.63, 0.04, 27.37], [2.87, 1.79, 50.51], [4.9, 1.77, 50.52], [3.89, 3.52, 49.04], [1.43, 3.52, 48.12], [3.89, 1.78, 47.29], [1.42, 1.78, 46.38], [0.4, 3.54, 44.91], [2.43, 3.5, 44.88], [4.0, 1.81, 41.83], [1.1, 1.76, 41.82], [0.09, 3.52, 40.34], [2.55, 3.52, 39.42], [0.08, 1.78, 38.59], [2.55, 1.78, 37.67], [1.52, 3.54, 36.2], [3.55, 3.5, 36.17], [0.2, 1.81, 33.13], [2.23, 1.76, 33.11], [1.21, 3.52, 31.64], [3.67, 3.52, 30.73], [1.2, 1.79, 29.88], [3.67, 1.8, 28.96], [2.61, 3.52, 27.55], [4.63, 3.52, 27.38]], "largest_force_eV_per_A": 0.021}, "run_times": ["structure search with the learned potential PET-MAD and D3 (72 atoms): 79 s on 16 vCPUs (Intel Xeon).", "r²SCAN+rVV10 potentials and edges of a bulk crystal in our DFT code, 2 runs (3 to 8 atoms): 4 s each on 16 vCPUs (AMD EPYC).", "HSE06 band edges of a bulk crystal in our DFT code, 2 runs (3 to 8 atoms): 5 to 6 s each on 16 vCPUs (AMD EPYC).", "r²SCAN+rVV10 relaxation of a slab in our DFT code, 3 runs (24 to 72 atoms): 10 to 136 s each on 16 vCPUs (AMD EPYC, Intel Xeon).", "r²SCAN+rVV10 single point of a slab in our DFT code, 3 runs (24 to 72 atoms): 24 to 70 s each on 16 vCPUs (AMD EPYC, Intel Xeon)."]}